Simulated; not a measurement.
{"material": "Fm-3m Co₂FeAl(111) on P6₃/mmc WSe₂(0001)", "family": "metals on semiconductors and insulators", "design": {"substrate": "WSe2", "film": "Co2FeAl", "fit": 1}, "method": "One abrupt interface between two stoichiometric slabs in vacuum, at 0 K, with the film strained to the substrate. Indices are on the axes of each space group's standard setting. Each crystal was relaxed beforehand in r²SCAN+rVV10 in VASP. The learned potential PET-MAD ranked its faces and endings, and with D3 chose the arrangement, and but for magnetic metals and some other magnets set the film's thinning and inner displacements and each slab's far face, which DFT holds as they are. r²SCAN+rVV10 in our DFT code (PAW, 480 eV, dipole correction) relaxed up to 6 Å on each side of the interface, and the same atoms of each slab alone, for up to three pairs of endings. The values are those of the pair with the highest work of separation less the cost of its two cuts, which is the potential's less what the bare slabs gain in DFT. Band edges are those of the unstrained bulk crystals in HSE06, plus any spin–orbit shift from r²SCAN in VASP, lined up by the atoms' potentials in each slab's middle, and followed to the interface along any field there.", "check_against_measurements": {"summary": "The barriers were compared with published measurements on 249 pairs, whatever face was measured and with a pair's two barriers related by its measured gap, and were 0.45 eV off for electrons and 0.53 for holes (root mean square), with the largest misses on wide gaps. Their differences between two substrates under one metal beat predicting none, though for electrons only narrowly without the gaps of over 5 eV, but those between two metals on one substrate didn't: they were 0.44 eV off against 0.38, though 70% of those measured at 0.2 eV or more had the right sign. The works were compared with those of 62 pairs, mostly from liquid drops on ceramics or glass and then raised by 28% (the median by which the solid metals' calculated surface energies exceed their liquids' measured surface tensions), and were 0.76 J/m² too high on average, most of all on nitrides, SiC and diamond, and their differences were worse than predicting none (1.04 against 0.54 J/m²). The dipole is unchecked. Where two metals' barriers were calculated to differ by 0.65 eV or more, the measured difference was typically a third of that, so a ranking of metals is the calculation's, and may not hold in real contacts. The 25 electron barriers that were calculated at 0.6 eV or less, with 1.5 eV or more for holes, were 0.5 eV too low on average. About a fifth of the library was added after this comparison: most of its magnets, ordered alloys and semimetals, every crystal of over 24 atoms, and those with Pr, Nd or a noble gas. Eleven electron barriers with those metals, seven of them Cr's, were then 0.77 eV off, or 0.43 without Cr on BN, which was 2.2 eV too low. Three more were stopped unfinished.", "properties": {"electron barrier": {"bar": "missed, with an error in a change of substrate of 0.63 eV, against a bar of 0.40 and 1.31 for predicting no change", "least_change_taken_as_resolved": "0.65 eV"}, "hole barrier": {"bar": "missed, with an error in a change of substrate of 0.80 eV, against a bar of 0.40 and 1.71 for predicting no change", "least_change_taken_as_resolved": "0.8 eV"}}, "failed": {"a barrier's change between two metals on one substrate": "an error of 0.44 eV, against a bar of 0.40 and 0.38 for predicting no change", "work of separation": "an error in a change of 1.04 J/m², against a bar of 0.45 and 0.54 for predicting no change"}}, "known_limit": "Against measurements of liquid metals on crystals with a gap, this method's works of separation did worse than predicting no change. They are those of ideal, clean faces, and can be many times the measured ones, above all on diamond, SiC and nitrides.", "warnings": ["Nothing tests how far the two crystals would react in time, or whether this interface could be grown. Other faces, endings or oxygen contents can give very different values."], "substrate": {"formula": "WSe2", "space_group": "P6_3/mmc", "lattice_lengths_A": [3.299, 3.299, 13.083], "face": "(0001)", "cells_in_the_ending": 1, "outer_planes_before_relaxing": "Se, W at 1.7 Å", "on_the_relaxed_bare_face": "each element's outermost atom lies at a depth of 0.0 Å for Se and 1.7 Å for W", "hse06_gap_eV": 1.42, "r2scan_rvv10_gap_without_spin_orbit_coupling_eV": 1.12, "spin_orbit_coupling_included": true, "bare_ionisation_energy_eV": 5.12, "bare_electron_affinity_eV": 3.7}, "film": {"formula": "Co2FeAl", "space_group": "Fm-3m", "lattice_lengths_A": [5.644, 5.644, 5.644], "face": "(111)", "cells_in_the_ending": 1, "outer_planes_before_relaxing": "Co, Fe at 0.8 Å, Co at 1.6 Å, Al at 2.4 Å", "on_the_relaxed_bare_face": "each element's outermost atom lies at a depth of 0.0 Å for Co, 0.9 Å for Fe and 2.5 Å for Al", "note": "The lattice lengths are the unstrained crystal's, and the bare levels the strained film's.", "bare_work_function_eV": 4.09}, "fit": "3 cells of Co₂FeAl(111) on 4 of WSe₂(0001), with [11-2] along [11-20], in 37.7 Å² and 96 atoms; the film is strained by −4.5% and −4.5% in the plane and +5.0% along its normal", "values": {"electron_barrier_eV": 0.54, "hole_barrier_eV": 0.87, "work_of_separation_J_per_m2": 1.16, "shortest_distance_across_A": 2.4, "interface_dipole_eV": -0.16}, "standard_errors": {}, "definitions": {"electron_barrier_eV": "The substrate's conduction edge less the Fermi level.", "hole_barrier_eV": "The Fermi level less the substrate's valence edge.", "work_of_separation_J_per_m2": "The energy to part the interface into two relaxed slabs, with the film still strained.", "shortest_distance_across_A": "The shortest distance between an atom of the substrate and one of the film.", "interface_dipole_eV": "How far joining raises the film's levels against the substrate's, from where a common vacuum level puts them."}, "search": ["the learned potential PET-MAD, with D3's dispersion, relaxed 30 placings of 3 pairs of endings, and has a work of separation of 1.44 J/m² for this one", "WSe₂ ends, before relaxing and in one cell of its face, in Se, W at 1.7 Å", "Co₂FeAl ends, before relaxing and in one cell of its face, in Co, Fe at 0.8 Å, Co at 1.6 Å, Al at 2.4 Å", "the potential has no spin, and was given Ni in place of Co and Cr in place of Fe", "in the search, ferromagnetic Co₂FeAl kept its bulk's structure throughout"], "other_endings": ["in the same DFT with Co₂FeAl ending in Al, Co at 0.8 Å, Fe at 1.6 Å, Co at 2.4 Å, which ranks 0.59 J/m² behind: electron barrier 0.47 eV, hole barrier 0.95 eV, dipole +0.02 eV and work of separation 0.54 J/m², with a bare work function of 4.18 eV for Co₂FeAl and Al–Se nearest across (its joined cell's furthest atom, of Co, moved 0.30 Å)", "in the same DFT with Co₂FeAl ending in Fe, Co at 0.8 Å, Al at 1.6 Å, Co at 2.4 Å, which ranks 0.60 J/m² behind: electron barrier 0.43 eV, hole barrier 0.98 eV, dipole +0.04 eV and work of separation 0.90 J/m², with a bare work function of 4.17 eV for Co₂FeAl and Fe–Se nearest across (its joined cell's furthest atom, of Fe, moved 0.21 Å)"], "bonding": "shortest distance across 2.40 Å (Co–Se, the film's atom first); contacts within 1.17 times their covalent radii and 0.7 Å of both atoms' shortest: Co–Se 8.0 per nm² at 2.40–2.41 Å, Fe–Se 2.7 per nm² at 2.91 Å", "structure": {"cell_A": [[6.599, 0.0, 0.0], [-3.299, 5.715, 0.0], [0.0, 0.0, 51.2]], "symbols": "Se W Se Se W Se Se W Se Se W Se Se W Se Se W Se Se W Se Se W Se Se W Se Se W Se Se W Se Se W Se Se W Se Se W Se Se W Se Se W Se Al Co Fe Co Al Co Fe Co Al Co Fe Co Al Co Fe Co Al Co Fe Co Al Co Fe Co Al Co Fe Co Al Co Fe Co Al Co Fe Co Al Co Fe Co Al Co Fe Co Al Co Fe Co", "substrate_atoms": 48, "positions_from_the_learned_potential_A": [[1.66, 0.95, 6.59], [0.0, 1.9, 8.25], [1.65, 0.95, 9.91], [-0.0, 1.9, 13.23], [1.65, 0.95, 14.89], [-0.0, 1.9, 16.56], [1.65, 0.95, 19.77], [-0.0, 1.9, 21.43], [1.65, 0.95, 23.1], [0.01, 1.9, 26.39], [1.65, 0.97, 28.07], [0.01, 1.91, 29.79], [0.01, 3.8, 6.59], [-1.65, 4.76, 8.25], [0.0, 3.8, 9.91], [-1.65, 4.76, 13.23], [-0.0, 3.81, 14.89], [-1.65, 4.76, 16.56], [-0.0, 3.81, 19.77], [-1.65, 4.76, 21.43], [-0.0, 3.81, 23.1], [-1.64, 4.77, 26.4], [0.0, 3.79, 28.07], [-1.66, 4.78, 29.71], [4.96, 0.95, 6.59], [3.3, 1.9, 8.25], [4.95, 0.95, 9.91], [3.3, 1.9, 13.23], [4.95, 0.95, 14.89], [3.3, 1.9, 16.56], [4.95, 0.95, 19.77], [3.3, 1.9, 21.43], [4.95, 0.95, 23.1], [3.32, 1.9, 26.4], [4.98, 0.96, 28.06], [3.34, 1.91, 29.71], [3.31, 3.8, 6.59], [1.65, 4.76, 8.25], [3.3, 3.8, 9.91], [1.65, 4.76, 13.23], [3.3, 3.81, 14.89], [1.65, 4.76, 16.56], [3.3, 3.81, 19.77], [1.65, 4.76, 21.43], [3.3, 3.81, 23.1], [1.65, 4.76, 26.4], [3.31, 3.81, 28.05], [1.65, 4.74, 29.71], [4.41, 1.92, 44.61], [5.51, 0.02, 43.76], [0.01, 1.92, 42.9], [4.41, 1.92, 42.05], [5.51, 0.02, 41.19], [0.01, 1.92, 40.34], [4.41, 1.92, 39.48], [5.51, 0.02, 38.63], [0.01, 1.92, 37.77], [4.41, 1.92, 36.92], [5.51, 0.02, 36.06], [0.01, 1.92, 35.21], [4.41, 1.92, 34.35], [5.51, 0.02, 33.5], [0.01, 1.92, 32.64], [4.41, 1.92, 31.79], [1.11, 3.83, 44.61], [2.21, 1.92, 43.76], [3.31, 3.83, 42.9], [1.11, 3.83, 42.05], [2.21, 1.92, 41.19], [3.31, 3.83, 40.34], [1.11, 3.83, 39.48], [2.21, 1.92, 38.63], [3.31, 3.83, 37.77], [1.11, 3.83, 36.92], [2.21, 1.92, 36.06], [3.31, 3.83, 35.21], [1.11, 3.83, 34.35], [2.21, 1.92, 33.5], [3.31, 3.83, 32.64], [1.11, 3.83, 31.79], [1.11, 0.02, 44.61], [-1.09, 3.83, 43.76], [3.31, 0.02, 42.9], [1.11, 0.02, 42.05], [-1.09, 3.83, 41.19], [3.31, 0.02, 40.34], [1.11, 0.02, 39.48], [-1.09, 3.83, 38.63], [3.31, 0.02, 37.77], [1.11, 0.02, 36.92], [-1.09, 3.83, 36.06], [3.31, 0.02, 35.21], [1.11, 0.02, 34.35], [-1.09, 3.83, 33.5], [3.31, 0.02, 32.64], [1.11, 0.02, 31.79]], "relaxed_positions_A": [[1.66, 0.95, 6.59], [0.0, 1.9, 8.25], [1.65, 0.95, 9.91], [0.0, 1.9, 13.23], [1.65, 0.95, 14.89], [0.0, 1.9, 16.56], [1.65, 0.95, 19.77], [0.0, 1.9, 21.43], [1.65, 0.95, 23.1], [0.0, 1.91, 26.35], [1.64, 0.98, 28.03], [0.0, 1.91, 29.8], [0.01, 3.8, 6.59], [-1.65, 4.76, 8.25], [0.0, 3.8, 9.91], [-1.65, 4.76, 13.23], [0.0, 3.81, 14.89], [-1.65, 4.76, 16.56], [0.0, 3.81, 19.77], [-1.65, 4.76, 21.43], [0.0, 3.81, 23.1], [-1.64, 4.79, 26.35], [-0.01, 3.79, 28.03], [-1.67, 4.78, 29.68], [4.96, 0.95, 6.59], [3.3, 1.9, 8.25], [4.95, 0.95, 9.91], [3.3, 1.9, 13.23], [4.95, 0.95, 14.89], [3.3, 1.9, 16.56], [4.95, 0.95, 19.77], [3.3, 1.9, 21.43], [4.95, 0.95, 23.1], [3.31, 1.89, 26.35], [4.98, 0.95, 28.03], [3.33, 1.93, 29.68], [3.31, 3.8, 6.59], [1.65, 4.76, 8.25], [3.3, 3.8, 9.91], [1.65, 4.76, 13.23], [3.3, 3.81, 14.89], [1.65, 4.76, 16.56], [3.3, 3.81, 19.77], [1.65, 4.76, 21.43], [3.3, 3.81, 23.1], [1.63, 4.76, 26.35], [3.3, 3.81, 27.99], [1.66, 4.74, 29.68], [4.4, 1.92, 44.53], [5.5, 0.02, 43.67], [0.0, 1.92, 42.82], [4.4, 1.92, 41.96], [5.5, 0.02, 41.11], [0.0, 1.92, 40.25], [4.4, 1.92, 39.4], [5.5, 0.02, 38.54], [0.0, 1.92, 37.68], [4.4, 1.92, 36.85], [5.5, 0.02, 36.03], [0.0, 1.92, 35.2], [4.4, 1.92, 34.35], [5.51, 0.03, 33.48], [0.0, 1.92, 32.71], [4.36, 1.92, 31.85], [1.1, 3.83, 44.53], [2.2, 1.92, 43.67], [3.3, 3.83, 42.82], [1.1, 3.83, 41.96], [2.2, 1.92, 41.11], [3.3, 3.83, 40.25], [1.1, 3.83, 39.4], [2.2, 1.92, 38.54], [3.3, 3.83, 37.68], [1.1, 3.83, 36.85], [2.2, 1.92, 36.03], [3.3, 3.82, 35.2], [1.11, 3.83, 34.35], [2.18, 1.92, 33.48], [3.3, 3.82, 32.74], [1.12, 3.86, 31.85], [1.1, 0.02, 44.53], [-1.1, 3.83, 43.67], [3.3, 0.02, 42.82], [1.1, 0.02, 41.96], [-1.1, 3.83, 41.11], [3.3, 0.02, 40.25], [1.1, 0.02, 39.4], [-1.1, 3.83, 38.54], [3.3, 0.02, 37.68], [1.1, 0.01, 36.85], [-1.1, 3.82, 36.03], [3.3, 0.01, 35.21], [1.11, 0.01, 34.35], [-1.09, 3.81, 33.48], [3.3, 0.01, 32.74], [1.13, -0.02, 31.85]], "largest_force_eV_per_A": 0.041}, "run_times": ["structure search with the learned potential PET-MAD and D3 (96 atoms): 116 s on 16 vCPUs (AMD EPYC).", "r²SCAN+rVV10 potentials and edges of a bulk crystal in our DFT code (6 atoms): 6 s on 16 vCPUs (AMD EPYC).", "HSE06 band edges of a bulk crystal in our DFT code (6 atoms): 15 s on 16 vCPUs (AMD EPYC).", "r²SCAN+rVV10 relaxation of a slab in our DFT code, 7 runs (48 to 96 atoms): 110 to 4,338 s each on 16 vCPUs (AMD EPYC, Intel Xeon).", "r²SCAN+rVV10 single point of a slab in our DFT code, 3 runs (96 atoms): 437 to 863 s each on 60 vCPUs (Intel Xeon).", "r²SCAN+rVV10 single point of a slab in our DFT code, 4 runs (48 atoms): 97 to 497 s each on 16 vCPUs (Intel Xeon)."]}